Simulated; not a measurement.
{"property": "how strain changes a point defect's energies", "host": "α-Al2O3", "formula": "Al2O3", "defect": "Ga on a site of Al paired with an interstitial H", "symbol": "Ga_Al–H_i", "method": "Plane-wave PAW DFT, in a supercell of 190 sites with one k-point away from Γ, Gaussian smearing of 0.01 eV and no symmetry, at 0 K and without vibrations, dispersion or spin–orbit coupling. Each charge starts from its own lowest site, structure and spin, which a search of many sites, rebonded shapes and random moves had found in r²SCAN and HSE06, without strain and with an older build. HSE06 relaxed the atoms to 0.005 eV/Å without strain, and to 0.01 at each strain of the series. DD-r²SCAN and r²SCAN each moved the atoms again, without strain. Each method has its own lattice and elastic constants, and its cutoff's middle is 510 eV in HSE06, 570 eV in DD-r²SCAN and 570 eV in r²SCAN. DD-r²SCAN is a dielectric-dependent global hybrid on r²SCAN, whose 32.2% of exact exchange is the inverse of r²SCAN's optical permittivity. G₀W₀ gives only the slope of the host's gap, on r²SCAN's orbitals and lattice and among 4×4×4 k-points. Each relaxed cell was searched for lower electronic states. A strained one starts from the unstrained structure and magnetic order, so another form may come lower under strain. Dipoles come from the stress less the perfect supercell's, averaged over the defect's own symmetry. Charged formation energies have Kumagai and Oba's correction, with r²SCAN's static permittivity and its slope in the strain. Their dipoles take the band edge's own slope, in place of the program's estimated offset.", "known_error": "Against measurements, and as a share of their mean size, HSE06 missed the volumes of 12 dopants in Si, Ge, GaAs and diamond by 20% on average, the pressure shifts of 16 levels in Si, Ge, GaAs and InP by 19%, and the traceless dipoles of 6 defects in Si and diamond by 26%, with every clear sign right. Most of those levels' shifts are largely the band's own. No other host was checked, and so no oxide or nitride.", "definitions": "Strain and stress are positive in tension. The conventional cell's a lies along x and its b in the plane of x and y, and tensors are listed as xx, yy, zz, yz, xz and xy. The elastic dipole is minus the formation energy's slope in the strain, with the atoms' chemical potentials fixed. The relaxation volume is that energy's slope in the pressure, where 1 Å³ is 6.24 meV/GPa. It's the crystal's change of volume at a fixed number of sites. An atom's listed neighbours are only its nearest, and may leave out bonds that are over about a tenth longer. A charged defect's values depend on where its electrons go, and have the Fermi level tied to the valence band's top unless they name the conduction band. Where a strain splits either edge, dipoles and slopes take its mean, while the series takes the highest valence state and the lowest conduction one. Under biaxial strain the crystal is a film on the named plane with a free face, and under uniaxial stress a bar along the named direction with free sides, both by linear elasticity. Slopes are for the printed orientation under each equivalent plane or direction. The series takes at each sign the one that lowers the energy most, as if the defect could turn. Each charge is oriented and turned by itself, so the difference of two charges' printed slopes needn't be a level's. The values hold only for the printed form and its copies under the host's symmetry. Any form on an unlike site or along an unlike bond wasn't strained, though it can lie close in energy and have slopes of the other sign.", "notes": ["By the search it can also take the charge -3 and -2, at which it wasn't strained."], "host_crystal": {"space_group": "R-3c", "a_b_c_Å": {"HSE06": [4.753, 4.753, 12.98], "DD-r²SCAN": [4.719, 4.719, 12.89], "r²SCAN": [4.759, 4.759, 12.996]}, "volume_per_atom_Å3": {"HSE06": 8.46, "DD-r²SCAN": 8.29, "r²SCAN": 8.5}, "bulk_modulus_GPa": {"HSE06": 258, "DD-r²SCAN": 277, "r²SCAN": 255}, "elastic_constants_in_HSE06_GPa": {"C11": 500, "C12": 166, "C13": 121, "C14": 21, "C24": -21, "C33": 503, "C44": 150, "C56": 21, "C66": 167}, "band_gap_eV": {"HSE06": 8.17, "DD-r²SCAN": 10.51, "r²SCAN": 7.15}, "gap_under_pressure_meV_per_GPa": {"HSE06": 51.3, "DD-r²SCAN": 50.2, "r²SCAN": 49.6, "G₀W₀": 56.8}, "dipole_to_add_per_unit_charge_for_the_conduction_band_in_HSE06_eV": [17.6, 17.6, 5.3, 0.0, 0.0, 0.0]}, "states": [{"charge": 1, "net_spin_μB": 0, "structure_in_HSE06": {"point_group_within_0.1_Å": "1", "in_words": "One Ga has 5 O at 1.85 to 2.06 Å, and lies on a site of Al, which in the perfect crystal has 6 neighbours at a mean 1.91 Å. One H lies between the sites, with 1 O at 0.99 Å.", "nearest_atoms_Å": ["H 0.89 -0.34 -1.15", "Ga -0.89 0.34 1.15", "O 0.80 0.28 -0.39", "O -2.57 0.26 1.91", "O -0.05 1.87 1.85", "O 0.14 -1.05 1.90", "O -1.56 -0.87 -0.31", "O -1.54 1.64 -0.32"]}, "Bader_charges_and_volumes_in_HSE06": "Ga +2.04 e and 6.8 Å³; H +0.62 e and 1.2 Å³; the perfect host's Al +2.59 e and 3.1 Å³; the perfect host's O -1.72 e and 12.0 Å³", "elastic_dipole_eV": {"HSE06": [8.7, 4.1, 15.2, -2.2, 0.5, -0.6], "DD-r²SCAN": [8.6, 4.1, 15.6, -2.3, 0.6, -0.5], "r²SCAN": [8.6, 4.1, 15.3, -2.2, 0.5, -0.5]}, "relaxation_volume_Å3": {"HSE06": 5.9, "DD-r²SCAN": 5.6, "r²SCAN": 6.0}, "relaxation_volume_with_the_Fermi_level_at_the_conduction_band_Å3": {"HSE06": 14.1, "DD-r²SCAN": 13.6, "r²SCAN": 13.9}, "slopes_of_the_formation_energy": {"meV_per_%_of_biaxial_strain": {"(0 0 1)": {"HSE06": -55, "DD-r²SCAN": -52, "r²SCAN": -56}}, "meV_per_%_of_strain_under_uniaxial_stress": {"[1 0 0]": {"HSE06": -53, "DD-r²SCAN": -52, "r²SCAN": -53}, "[0 1 0]": {"HSE06": -9, "DD-r²SCAN": -8, "r²SCAN": -10}, "[1 1 0]": {"HSE06": 5, "DD-r²SCAN": 5, "r²SCAN": 4}}}}, {"charge": -1, "net_spin_μB": 0, "structure_in_HSE06": {"point_group_within_0.1_Å": "3", "in_words": "One Ga has 1 H at 1.58 Å, 3 O at 1.94 Å and 3 O at 2.22 Å, and lies 0.32 Å from a site of Al, which in the perfect crystal has 6 neighbours at a mean 1.91 Å. One H lies between the sites, with 1 Ga at 1.58 Å and 1 Al at 1.75 Å.", "nearest_atoms_Å": ["Ga 0.00 0.00 -0.79", "H 0.00 0.00 0.79", "Al 0.00 0.00 2.54", "O -0.85 1.68 -0.31", "O -1.03 -1.58 -0.31", "O 1.88 -0.11 -0.31", "O 0.75 -1.28 -2.44", "O -1.49 0.00 -2.44", "O 0.74 1.29 -2.44"]}, "Bader_charges_and_volumes_in_HSE06": "Ga +1.92 e and 7.0 Å³; H -0.60 e and 4.7 Å³", "elastic_dipole_eV": {"HSE06": [21.0, 21.0, -2.3, 0.0, 0.0, 0.0], "DD-r²SCAN": [21.8, 21.8, -2.7, 0.0, 0.0, 0.0], "r²SCAN": [21.0, 21.0, -2.6, 0.0, 0.0, 0.0]}, "relaxation_volume_Å3": {"HSE06": 7.9, "DD-r²SCAN": 7.6, "r²SCAN": 7.9}, "relaxation_volume_with_the_Fermi_level_at_the_conduction_band_Å3": {"HSE06": -0.3, "DD-r²SCAN": -0.5, "r²SCAN": 0.0}, "slopes_of_the_formation_energy": {"meV_per_%_of_biaxial_strain": {"(0 0 1)": {"HSE06": -431, "DD-r²SCAN": -449, "r²SCAN": -432}}, "meV_per_%_of_strain_under_uniaxial_stress": {"[1 0 0], [0 1 0], [1 1 0]": {"HSE06": -151, "DD-r²SCAN": -158, "r²SCAN": -152}}}}], "levels": [{"transition": "(+1/-1)", "above_the_valence_band_eV": {"HSE06": 5.34, "DD-r²SCAN": 6.49, "r²SCAN": 4.46}, "growth_of_its_distance_from_the_valence_band_meV_per_GPa": {"HSE06": 6, "DD-r²SCAN": 6, "r²SCAN": 6}, "growth_of_its_distance_from_the_conduction_band_meV_per_GPa": {"HSE06": 45, "DD-r²SCAN": 44, "r²SCAN": 44}}], "agreement_of_the_methods": "Each of the defect's volumes and slopes has 3 methods. Of the 10 that aren't close to zero, they agree on every sign, and their range is a median 4% of the largest size. They agree on the order of the charges' volumes.", "series_in_HSE06": {"hydrostatic_pressure": {"volume_change_%": [-1.5, 0.0, 1.5], "pressure_GPa": [3.99, 0.0, -3.74], "band_gap_eV": [8.369, 8.17, 7.973], "charge_+1": {"change_in_formation_energy_meV": [145, 0, -142], "the_same_at_the_conduction_band_meV": [344, 0, -338], "mean_distance_from_Ga_to_its_5_nearest_O_Å": [1.928, 1.937, 1.946], "mean_distance_from_H_to_its_1_nearest_O_Å": [0.989, 0.988, 0.987]}, "charge_-1": {"change_in_formation_energy_meV": [191, 0, -189], "mean_distance_from_Ga_to_its_1_nearest_H_Å": [1.581, 1.582, 1.583], "mean_distance_from_H_to_its_1_nearest_Ga_Å": [1.581, 1.582, 1.583]}, "(+1/-1)_above_the_valence_band_eV": [5.365, 5.319]}, "biaxial_strain_on_(0 0 1)": {"strain_%": [-2.0, -1.0, 0.0, 1.0, 2.0], "stress_GPa": [-13.01, -6.29, 0.0, 5.88, 11.37], "volume_change_per_unit_strain": 1.52, "band_gap_eV": [8.594, 8.408, 8.17, 7.843, 7.519], "rise_of_the_valence_top_beyond_its_mean_slope_meV": [222, 88, 0, -2, -6], "charge_+1": {"change_in_formation_energy_meV": [331, 142, 0, -56, -117], "the_same_at_the_conduction_band_meV": [755, 380, 0, -383, -768], "mean_distance_from_Ga_to_its_5_nearest_O_Å": [1.916, 1.927, 1.937, 1.947, 1.958], "mean_distance_from_H_to_its_1_nearest_O_Å": [0.987, 0.987, 0.988, 0.988, 0.989]}, "charge_-1": {"change_in_formation_energy_meV": [650, 345, 0, -424, -839], "mean_distance_from_Ga_to_its_1_nearest_H_Å": [1.59, 1.586, 1.582, 1.578, 1.573], "mean_distance_from_H_to_its_1_nearest_Ga_Å": [1.59, 1.586, 1.582, 1.578, 1.573]}}, "uniaxial_stress_along_[1 0 0]_unless_another_is_named": {"strain_%": [-1.0, 0.0, 1.0], "stress_GPa": [-4.3, 0.0, 4.23], "volume_change_per_unit_strain": 0.53, "band_gap_eV": [8.242, 8.17, 8.053], "rise_of_the_valence_top_beyond_its_mean_slope_meV": [40, 0, 0], "charge_+1": {"direction": ["[1 1 0]", null, "[1 0 0]"], "change_in_formation_energy_meV": [36, 0, -55], "the_same_at_the_conduction_band_meV": [108, 0, -172], "mean_distance_from_Ga_to_its_5_nearest_O_Å": [1.935, 1.937, 1.94], "mean_distance_from_H_to_its_1_nearest_O_Å": [0.989, 0.988, 0.988]}, "charge_-1": {"change_in_formation_energy_meV": [109, 0, -152], "mean_distance_from_Ga_to_its_1_nearest_H_Å": [1.584, 1.582, 1.581], "mean_distance_from_H_to_its_1_nearest_Ga_Å": [1.584, 1.582, 1.581]}}}, "run_times": ["HSE06 relaxation and search for lower states of the perfect supercell, in the DFT code (190 atoms): 35 s on one H200.", "HSE06 relaxation and search for lower states, in the DFT code, 2 runs (191 atoms): 27 to 34 s each on one H100.", "HSE06 relaxations and searches for lower states under strain of the perfect supercell, in the DFT code (190 atoms): 43 s on one H100.", "HSE06 relaxations and searches for lower states under strain of the perfect supercell, in the DFT code, 3 runs (190 atoms): 38 to 74 s each on one H200.", "HSE06 relaxations and searches for lower states under strain, in the DFT code, 2 runs (191 atoms): 151 to 184 s each on one H100.", "DD-r²SCAN relaxation and search for lower states of the perfect supercell, in the DFT code (190 atoms): 36 s on one H200.", "DD-r²SCAN relaxation and search for lower states, in the DFT code, 2 runs (191 atoms): 40 to 42 s each on one H100.", "r²SCAN relaxation and search for lower states of the perfect supercell, in the DFT code (190 atoms): 118 s on 8 vCPUs (AMD EPYC).", "r²SCAN relaxation and search for lower states, in the DFT code, 2 runs (191 atoms): 119 to 126 s each on 8 vCPUs (AMD EPYC 9755)."]}